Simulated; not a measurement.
{"subject": "Segregation of Nb to the Σ11 (113)[1-10] symmetric tilt boundary of Rh (fcc)", "series": ["Guests at the Σ11 (113)[1-10] symmetric tilt boundary of Rh (fcc), in which the guest changes", "Nb at the grain boundaries of Rh (fcc), in which the boundary changes", "Nb at the Σ11 (113)[1-10] symmetric tilt boundary of fcc metals, in which the host changes"], "method": "Plane-wave PAW r²SCAN, at a cutoff of 450 eV, with no spin–orbit coupling, zero-point energy or entropy. The periodic cell has 168 sites and one guest for every 0.84 nm² of the boundary, 8.9 Å from its images. Its size is fixed, and its second boundary, whose atoms are held, is 13.9 Å away. The learned potential PET-MAD proposed forms at the boundary from 19 starts. r²SCAN relaxed 4 of those forms, mostly the likeliest to be lowest. The perfect crystal, in a cell of 108 sites, was searched likewise. The starts had the guest both on sites and in holes, and an atom that it replaces goes to the perfect crystal. A guest beside a vacancy wasn't tried, and a large one may lie lower there. Relaxations ran to 0.015 eV/Å, looser than the program's default, on 5 k-points with a Gaussian smearing of 0.25 eV. Each energy is a single point on 24 k-points, at a smearing of 0.15 eV, with a search for lower electronic states, extrapolated to no smearing. In those the program solves a few k-points and interpolates to the rest, which isn't its default, and the search's trials take a coarser mesh. The other cells' meshes are about as dense. The other methods are such single points on r²SCAN's lowest structures, scaled to their own volume of Rh: PBEsol (360 eV, lengths × 0.9943) and RPBE (360 eV, lengths × 1.0142). Neighbours are an element's atoms up to 1.25 times as far as its nearest. A segregation energy is a form's energy less that of the guest's lowest form in the perfect crystal, so a negative one means that the boundary binds it. Whether the guest would dissolve or precipitate isn't tested.", "known_errors": "In our tests on 14 cases in metals, twice the area moved the lowest segregation energy by 0.04 eV on average (6% of the mean size, and at most 0.20 eV), and the change in the work of separation by 0.05 eV on average (5% of the mean size, and at most 0.39 eV). Harder searches on other potentials found a form over 0.05 eV lower, in the bulk or at the boundary, in none of 40 random cases, and on the faces in 1 of 40.", "lab_check": "This sort missed its lab check, of segregation energies in metals. Differences between guests' enthalpies in one metal were off by 0.43 eV, or 139% of their measured size. The median of three of our higher-energy boundaries stood for a polycrystal. Ours is the lowest site's energy at 0 K, while a measurement is made hot, and averages over many sites.", "clean_boundary": {"method": "r²SCAN", "crystal": "fcc", "sigma": 11, "disorientation_deg": 50.48, "energy_J_m2": 0.515, "excess_volume_A": 0.12, "work_of_separation_J_m2": 4.86, "roomiest_hole_radius_A": 2.05, "roomiest_hole_radius_in_the_bulk_A": 1.9, "repeat_in_coincidence_cells": 1, "found_by": "A search of 3,020 trials on interatomic potentials, ranked by the learned PET-MAD, varied the grains' slide, the boundary's number of atoms and its repeat, at the crystal's composition. r²SCAN relaxed the lowest candidates, and this is the lowest of those that ended soundly, or the simplest that ties with it."}, "in_the_perfect_crystal": [{"form": "in place of Rh", "r²SCAN": {"site_without_the_guest": {"neighbours": "12 Rh at a mean 2.69 Å", "Voronoi_volume_A3": 13.7}, "guest_to_neighbours_A": {"Rh": [2.69, 2.69, 2.69, 2.69, 2.69, 2.69, 2.69, 2.69, 2.69, 2.69, 2.69, 2.69]}, "guest_Voronoi_volume_A3": 13.8, "largest_move_of_the_host_A": 0.03, "guest_Bader_charge_e": 1.52}}], "at_the_boundary": [{"form": "in place of Rh, 1.3 Å from the plane", "such_places_per_nm2": 16.7, "r²SCAN": {"site_without_the_guest": {"neighbours": "11 Rh at a mean 2.67 Å", "Voronoi_volume_A3": 14.1}, "guest_to_neighbours_A": {"Rh": [2.49, 2.67, 2.67, 2.67, 2.68, 2.68, 2.7, 2.7, 2.74, 2.74, 2.74]}, "guest_Voronoi_volume_A3": 14.2, "largest_move_of_the_host_A": 0.04, "guest_Bader_charge_e": 1.51, "segregation_energy_eV": -0.05}}, {"form": "in place of Rh, on the plane (the roomiest site)", "such_places_per_nm2": 8.35, "r²SCAN": {"site_without_the_guest": {"neighbours": "12 Rh at a mean 2.73 Å", "Voronoi_volume_A3": 14.5}, "guest_to_neighbours_A": {"Rh": [2.69, 2.7, 2.7, 2.7, 2.71, 2.71, 2.71, 2.71, 2.77, 2.78, 2.78, 2.78]}, "guest_Voronoi_volume_A3": 14.6, "largest_move_of_the_host_A": 0.04, "guest_Bader_charge_e": 1.51, "segregation_energy_eV": -0.03}}, {"form": "in place of Rh, 2.3 Å from the plane", "such_places_per_nm2": 16.7, "r²SCAN": {"site_without_the_guest": {"neighbours": "12 Rh at a mean 2.69 Å", "Voronoi_volume_A3": 13.8}, "guest_to_neighbours_A": {"Rh": [2.64, 2.64, 2.64, 2.69, 2.69, 2.71, 2.71, 2.71, 2.71, 2.72, 2.73, 2.74]}, "guest_Voronoi_volume_A3": 13.8, "largest_move_of_the_host_A": 0.05, "guest_Bader_charge_e": 1.51, "segregation_energy_eV": 0.0}}, {"form": "in place of Rh, 3.5 Å from the plane (the tightest site)", "such_places_per_nm2": 16.7, "r²SCAN": {"site_without_the_guest": {"neighbours": "12 Rh at a mean 2.68 Å", "Voronoi_volume_A3": 13.6}, "guest_to_neighbours_A": {"Rh": [2.66, 2.66, 2.69, 2.69, 2.69, 2.69, 2.69, 2.7, 2.7, 2.7, 2.7, 2.7]}, "guest_Voronoi_volume_A3": 13.7, "largest_move_of_the_host_A": 0.04, "guest_Bader_charge_e": 1.51, "segregation_energy_eV": 0.04}}], "lowest_form": {"segregation_energy_eV": {"r²SCAN": -0.05, "PBEsol": -0.06, "RPBE": -0.04}, "agreement": "In PBEsol the boundary binds the guest. In r²SCAN and RPBE the value is within 0.05 eV of zero. They span 0.02 eV, or 33% of the largest."}, "cohesion": {"method": "The cell is parted at the weakest cut that was found for the clean boundary (others may be as weak) by 13 Å of vacuum, with a dipole correction, and relaxed. The change in the work of separation is the guest's energy on the faces less that in its lowest form at the boundary (Rice and Wang's measure), so a positive one strengthens it and a negative one embrittles it. This is ideal brittle parting, with no plasticity, and it matters only as far as the guest gathers there. r²SCAN relaxed 3 of the potential's forms on the faces.", "lab_check": "This sort passed its lab check, of the sign of a guest's effect on cohesion in metals. Most of those measurements are loose, and the size of the change is unchecked.", "with_the_guest_in_its_lowest_form_on_or_just_under_either_face": {"form": "in place of Rh, 2.1 Å beneath the outermost plane of a face", "r²SCAN": {"site_without_the_guest": {"neighbours": "12 Rh at a mean 2.67 Å", "Voronoi_volume_A3": 13.5}, "guest_to_neighbours_A": {"Rh": [2.57, 2.57, 2.68, 2.68, 2.69, 2.69, 2.7, 2.7, 2.7, 2.71, 2.73, 2.73]}, "guest_Voronoi_volume_A3": 13.6, "largest_move_of_the_host_A": 0.06, "guest_Bader_charge_e": 1.53, "change_in_work_function_eV": -0.04, "segregation_energy_eV": -0.07}, "change_in_work_of_separation_eV_per_guest": {"r²SCAN": -0.02, "PBEsol": -0.03, "RPBE": -0.04}, "at_this_coverage": {"r²SCAN": {"J_m2": 0.0, "percent_of_the_clean_work": -0.1}}, "agreement": "In r²SCAN, PBEsol and RPBE the value is within 0.05 eV of zero."}, "with_the_guest_left_where_that_cut_finds_it": {"form": "in place of Rh, 0.9 Å beneath the outermost plane of a face, though open to the vacuum", "r²SCAN": {"site_without_the_guest": {"neighbours": "10 Rh at a mean 2.68 Å"}, "guest_to_neighbours_A": {"Rh": [2.58, 2.59, 2.59, 2.7, 2.7, 2.74, 2.74, 2.76, 2.76, 2.77]}, "largest_move_of_the_host_A": 0.11, "guest_Bader_charge_e": 1.47, "change_in_work_function_eV": -0.05, "segregation_energy_eV": -0.06}, "change_in_work_of_separation_eV_per_guest": {"r²SCAN": -0.01, "PBEsol": -0.04, "RPBE": 0.04}, "at_this_coverage": {"r²SCAN": {"J_m2": 0.0, "percent_of_the_clean_work": 0.0}}, "agreement": "In r²SCAN, PBEsol and RPBE the value is within 0.05 eV of zero."}}, "structure": {"about": "The lowest form at the boundary, relaxed in r²SCAN, in Å, from the guest outwards. The boundary is normal to z.", "cell": [[9.406, 4.457, 0.0], [0.0, 8.913, 0.0], [0.0, 0.0, 27.75]], "atoms": "Nb 0.00 0.00 0.00; Rh 0.00 0.03 2.49; Rh 1.35 2.02 -1.10; Rh -1.34 2.02 -1.10; Rh 0.00 -2.43 -1.10; Rh -1.34 -0.41 -2.29; Rh 1.34 -0.41 -2.29; Rh 2.69 -0.01 -0.05; Rh -2.70 -0.01 -0.05; Rh 0.00 2.45 1.22; Rh 1.38 -2.04 1.21; Rh -1.38 -2.04 1.21; Rh 2.68 0.01 2.49; Rh -2.68 0.01 2.49; Rh -2.68 -2.43 -1.12; Rh 2.68 -2.43 -1.12; Rh 0.00 1.62 -3.43; Rh 2.68 2.42 1.22; Rh -2.69 2.42 1.22; Rh 0.00 -2.43 3.54; Rh -1.35 2.02 3.55; Rh 1.35 2.02 3.55; Rh 0.00 4.02 -2.30; Rh 0.00 -0.81 -4.57; Rh -4.03 2.03 -1.11; Rh 4.03 2.03 -1.11; Rh -2.68 1.62 -3.43; Rh 2.69 1.62 -3.43; Rh -1.34 -2.83 -3.43; Rh 1.34 -2.83 -3.43; Rh -1.34 -4.46 -0.05; Rh -4.03 -0.41 -2.30; Rh 4.03 -0.41 -2.30; Rh 1.34 4.46 -0.05; Rh 4.04 -2.02 1.22; Rh -4.04 -2.02 1.22; Rh 1.35 -0.42 4.75; Rh -1.35 -0.42 4.75; Rh -2.68 -2.43 3.55; Rh 2.69 -2.43 3.55; Rh -1.34 -4.45 2.50; Rh 1.34 4.46 2.50; Rh 2.69 4.07 -2.31; Rh -2.70 -0.82 -4.60; Rh 2.71 -0.82 -4.60; Rh -4.03 2.02 3.54; Rh 4.03 2.02 3.54; Rh -4.00 -4.45 -0.05; Rh 4.00 4.46 -0.05; Rh -1.34 1.21 -5.72; Rh 1.35 1.21 -5.72; Rh -1.34 3.64 -4.58; Rh 1.35 3.64 -4.58; Rh -2.69 -4.85 -2.31; Rh -4.03 -2.83 -3.43; Rh 0.00 1.61 5.87; Rh 0.00 4.04 4.73; Rh 4.03 -0.41 4.72; Rh -4.03 -0.41 4.72; Rh -4.03 -4.45 2.48; Rh 4.02 4.46 2.48; Rh 0.00 -3.24 -5.72; Rh -2.69 1.62 5.87; Rh 2.69 1.62 5.87; Rh -1.34 -2.84 5.87; Rh 1.34 -2.84 5.87; Rh 2.69 4.04 4.73; Rh 0.00 -0.82 7.02; Rh 4.03 3.64 -4.58; Rh 1.34 -1.22 -6.87; Rh -1.34 -1.22 -6.87; Rh -4.03 1.21 -5.73; Rh 4.03 1.21 -5.73; Rh -2.68 -3.25 -5.73; Rh -2.69 -4.87 4.73; Rh -2.69 -0.81 7.01; Rh 2.69 -0.81 7.01; Rh 0.00 3.23 -6.87; Rh -4.03 -2.84 5.87; Rh -1.34 3.64 7.01; Rh 1.35 3.64 7.01; Rh 0.00 0.80 -8.01; Rh 2.69 3.23 -6.87; Rh -4.03 -1.22 -6.87; Rh 4.03 -1.22 -6.87; Rh 4.03 6.08 -3.43; Rh -4.03 -5.27 -4.58; Rh -1.34 1.21 8.16; Rh 1.34 1.21 8.16; Rh -2.69 0.80 -8.02; Rh 2.69 0.80 -8.02; Rh 2.69 5.67 -5.73; Rh 0.00 -3.25 8.16; Rh 4.03 3.64 7.01; Rh -1.34 -3.65 -8.02; Rh 1.34 -3.65 -8.02; Rh -4.03 1.21 8.16; Rh 4.03 1.21 8.16; Rh -2.69 -3.25 8.16; Rh 0.00 -1.62 -9.15; Rh -2.69 -5.68 -6.87; Rh 4.03 6.08 5.87; Rh -1.34 -1.22 9.31; Rh 1.34 -1.22 9.31; Rh -4.03 -5.27 7.01; Rh -1.34 2.83 -9.15; Rh 1.35 2.83 -9.15; Rh -2.69 -1.62 -9.15; Rh 2.69 -1.62 -9.16; Rh -4.03 -3.66 -8.02; Rh 0.00 3.23 9.30; Rh 2.69 3.23 9.30; Rh 4.03 -1.22 9.30; Rh -4.03 -1.22 9.30; Rh 2.69 5.67 8.16; Rh 4.04 2.83 -9.15; Rh 4.03 5.26 -8.02; Rh -1.34 0.40 -10.33; Rh 1.34 0.40 -10.33; Rh 0.00 0.80 10.45; Rh -2.69 0.80 10.45; Rh 2.69 0.80 10.45; Rh -4.03 0.40 -10.33; Rh 4.03 0.40 -10.33; Rh 0.00 -4.06 -10.33; Rh -1.34 -3.65 10.45; Rh 1.34 -3.65 10.45; Rh -2.69 -5.68 9.30; Rh -2.69 -4.06 -10.33; Rh 0.00 2.41 -11.39; Rh -1.34 -2.04 -11.39; Rh 1.35 -2.04 -11.39; Rh 0.00 -1.62 11.59; Rh -4.03 -6.08 -9.15; Rh 2.69 4.85 -10.33; Rh -4.03 -3.65 10.45; Rh -2.69 2.41 -11.39; Rh 2.69 2.42 -11.39; Rh 1.34 2.83 11.59; Rh -1.34 2.83 11.59; Rh -2.69 -1.62 11.59; Rh 2.69 -1.62 11.59; Rh -4.03 -2.04 -11.39; Rh 4.03 -2.04 -11.39; Rh 4.03 5.26 10.45; Rh 4.03 2.83 11.59; Rh 0.00 -0.01 -12.66; Rh -1.34 0.40 12.77; Rh 1.34 0.40 12.77; Rh -2.69 -0.01 -12.66; Rh 2.69 -0.01 -12.66; Rh -4.03 0.40 12.77; Rh 4.03 0.40 12.77; Rh 0.00 -4.06 12.77; Rh 1.35 4.44 -12.66; Rh -1.34 -4.47 -12.66; Rh -2.69 -4.06 12.77; Rh -4.03 -6.08 11.59; Rh 2.69 4.85 12.77; Rh 4.03 4.44 -12.66; Rh -4.03 -4.47 -12.66; Rh 0.00 2.41 13.83; Rh -1.34 -2.04 13.83; Rh 1.35 -2.04 13.83; Rh -2.69 2.41 13.83; Rh 2.69 2.42 13.83; Rh -4.03 -2.04 13.83; Rh 4.03 -2.04 13.83"}, "run_times": ["relaxations with the learned potential PET-MAD, which propose the guest's sites, 3 runs (108 to 168 atoms): 122 to 301 s each on 16 vCPUs (AMD EPYC).", "r²SCAN relaxation, 4 runs (108 to 109 atoms): 100 to 494 s each on 8 vCPUs (AMD EPYC, Intel Xeon).", "r²SCAN single point, with a search for lower electronic states, in the DFT code, 2 runs (108 to 168 atoms): 33 to 257 s each on one H200.", "r²SCAN single point, with a search for lower electronic states, in the DFT code, 5 runs (108 to 168 atoms): 398 to 1,583 s each on 16 vCPUs (AMD EPYC, Intel Xeon).", "PBEsol stresses of the perfect crystal, for its lattice, in the DFT code (1 atoms): 6 s on 16 vCPUs (AMD EPYC).", "PBEsol single point, with a search for lower electronic states, in the DFT code, 2 runs (108 atoms): 144 to 368 s each on 8 vCPUs (AMD EPYC, Intel Xeon).", "RPBE stresses of the perfect crystal, for its lattice, in the DFT code (1 atoms): 5 s on 16 vCPUs (AMD EPYC).", "RPBE single point, with a search for lower electronic states, in the DFT code, 2 runs (108 atoms): 247 to 354 s each on 8 vCPUs (AMD EPYC).", "r²SCAN relaxation, 2 runs (168 atoms): 15 to 20 s each on one H200.", "r²SCAN relaxation, 8 runs (168 atoms): 181 to 507 s each on 16 vCPUs (AMD EPYC, Intel Xeon).", "r²SCAN single point, with a search for lower electronic states, in the DFT code, 3 runs (168 atoms): 72 to 266 s each on one H100.", "PBEsol single point, with a search for lower electronic states, in the DFT code (168 atoms): 784 s on 16 vCPUs (AMD EPYC).", "PBEsol single point, with a search for lower electronic states, in the DFT code, 3 runs (168 atoms): 33 to 41 s each on one H100.", "RPBE single point, with a search for lower electronic states, in the DFT code (168 atoms): 963 s on 16 vCPUs (Intel Xeon).", "RPBE single point, with a search for lower electronic states, in the DFT code, 4 runs (168 atoms): 42 to 52 s each on one H100.", "r²SCAN relaxation (168 atoms): 35 s on one H100.", "PBEsol single point, with a search for lower electronic states, in the DFT code (168 atoms): 37 s on one H200."]}